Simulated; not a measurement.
{"material": "P2₁/m HfSe₃(001) on R-3c Al₂O₃(01-12)", "family": "junctions of semiconductors and insulators", "design": {"substrate": "Al2O3", "film": "HfSe3", "fit": 1}, "method": "One abrupt interface between two stoichiometric slabs in vacuum, at 0 K, with the film strained to the substrate. Indices are on the axes of each space group's standard setting. Each crystal was relaxed beforehand in r²SCAN+rVV10 in VASP. The learned potential PET-MAD ranked its faces and endings, and with D3 chose the arrangement, and but for magnetic metals and some other magnets set the film's thinning and inner displacements and each slab's far face, which DFT holds as they are. r²SCAN+rVV10 in our DFT code (PAW, 480 eV, dipole correction) relaxed up to 6 Å on each side of the interface, and the same atoms of each slab alone, for up to three pairs of endings. The values are those of the pair with the highest work of separation less the cost of its two cuts, which is the potential's less what the bare slabs gain in DFT. Band edges are those of the unstrained bulk crystals in HSE06, plus any spin–orbit shift from r²SCAN in VASP, lined up by the atoms' potentials in each slab's middle, and followed to the interface along any field there.", "check_against_measurements": {"summary": "The valence offsets were compared with published measurements on 103 pairs, whatever face was measured, and the conduction offsets on 40, many of them derived from measured gaps. They were 0.91 and 0.93 eV off (root mean square). Half of the valence offsets were within 0.38 eV, but 19 missed by over 1 eV, and the worst by 3.9 eV. Sorted afterwards, those with a face that is said to be made neutral by a partly filled plane, or with a warning of a field, did no better than predicting no change, and those with a gap of over 6 eV were about 1.2 eV off. The work and the dipole are unchecked. About a fifth of the library was added after this comparison: most of its magnets, ordered alloys and semimetals, every crystal of over 24 atoms, and those with Pr, Nd or a noble gas.", "properties": {"valence offset": {"bar": "missed, with a mean error in a change of 0.92 eV, against a bar of 0.35 and 1.76 for predicting no change", "least_change_taken_as_resolved": "0.95 eV"}, "conduction offset": {"bar": "missed, with a mean error in a change of 0.70 eV, against a bar of 0.35 and 1.42 for predicting no change", "least_change_taken_as_resolved": "0.95 eV"}}}, "known_limit": "Our DFT code often warns that a k-mesh, which is shifted off Γ, lacks the crystal's symmetry. For 107 bulk crystals with that warning, the HSE06 gaps were within 0.1 eV of VASP's. Its effect on the slabs is untested.", "warnings": ["Nothing tests how far the two crystals would react in time, or whether this interface could be grown. Other faces, endings or oxygen contents can give very different values."], "substrate": {"formula": "Al2O3", "space_group": "R-3c", "lattice_lengths_A": [4.749, 4.749, 12.952], "face": "(01-12)", "cells_in_the_ending": 1, "outer_planes_before_relaxing": "O₂, Al₂ at 0.4 Å, O₂ at 1.1 Å, Al₂ at 1.8 Å", "on_the_relaxed_bare_face": "each element's outermost atom lies at a depth of 0.0 Å for O and 0.4 Å for Al", "hse06_gap_eV": 8.2, "r2scan_rvv10_gap_without_spin_orbit_coupling_eV": 7.18, "spin_orbit_coupling_included": false, "bare_ionisation_energy_eV": 8.26, "bare_electron_affinity_eV": 0.06}, "film": {"formula": "HfSe3", "space_group": "P2_1/m", "lattice_lengths_A": [5.377, 3.723, 9.495], "face": "(001)", "cells_in_the_ending": 1, "outer_planes_before_relaxing": "Se₂, Hf at 1.6 Å, Se at 2.6 Å", "on_the_relaxed_bare_face": "each element's outermost atom lies at a depth of 0.0 Å for Se and 1.8 Å for Hf", "note": "The lattice lengths are the unstrained crystal's, and the bare levels the strained film's.", "hse06_gap_eV": 0.83, "r2scan_rvv10_gap_without_spin_orbit_coupling_eV": 0.45, "spin_orbit_coupling_included": true, "bare_ionisation_energy_eV": 5.54, "bare_electron_affinity_eV": 4.72}, "fit": "4 cells of HfSe₃(001) on 3 of Al₂O₃(01-12), with [100] along [01-1-1], in 72.9 Å² and 246 atoms; the film is strained by −4.3% and −4.9% in the plane and +2.7% along its normal", "values": {"valence_offset_eV": 2.3, "conduction_offset_eV": -5.07, "work_of_separation_J_per_m2": 0.43, "shortest_distance_across_A": 3.03, "interface_dipole_eV": -0.41, "alignment": "straddling (type I), with the lower conduction edge in HfSe₃ and the higher valence edge in HfSe₃"}, "standard_errors": {}, "definitions": {"valence_offset_eV": "The film's valence edge less the substrate's.", "conduction_offset_eV": "The film's conduction edge less the substrate's.", "work_of_separation_J_per_m2": "The energy to part the interface into two relaxed slabs, with the film still strained.", "shortest_distance_across_A": "The shortest distance between an atom of the substrate and one of the film.", "interface_dipole_eV": "How far joining raises the film's levels against the substrate's, from where a common vacuum level puts them."}, "search": ["the learned potential PET-MAD, with D3's dispersion, relaxed 32 placings, and has a work of separation of 0.51 J/m² for this one", "Al₂O₃ ends, before relaxing and in one cell of its face, in O₂, Al₂ at 0.4 Å, O₂ at 1.1 Å, Al₂ at 1.8 Å", "HfSe₃ ends, before relaxing and in one cell of its face, in Se₂, Hf at 1.6 Å, Se at 2.6 Å"], "other_endings": [], "bonding": "shortest distance across 3.03 Å (Se–Al, the film's atom first); contacts within 1.17 times their covalent radii and 0.7 Å of both atoms' shortest: none", "structure": {"cell_A": [[0.0, 5.115, 0.0], [-14.247, 0.0, 0.0], [0.0, 0.0, 57.6]], "symbols": "O O Al Al O O Al Al O O O O Al Al O O Al Al O O O O Al Al O O Al Al O O O O Al Al O O Al Al O O O O Al Al O O Al Al O O O O Al Al O O Al Al O O O O Al Al O O Al Al O O O O Al Al O O Al Al O O O O Al Al O O Al Al O O O O Al Al O O Al Al O O O O Al Al O O Al Al O O O O Al Al O O Al Al O O O O Al Al O O Al Al O O O O Al Al O O Al Al O O O O Al Al O O Al Al O O Se Se Hf Se Se Hf Se Se Se Se Hf Se Se Hf Se Se Se Se Hf Se Se Hf Se Se Se Se Hf Se Se Hf Se Se Se Se Hf Se Se Hf Se Se Se Se Hf Se Se Hf Se Se Se Se Hf Se Se Hf Se Se Se Se Hf Se Se Hf Se Se Se Se Hf Se Se Hf Se Se Se Se Hf Se Se Hf Se Se Se Se Hf Se Se Hf Se Se Se Se Hf Se Se Hf Se Se", "substrate_atoms": 150, "positions_from_the_learned_potential_A": [[-6.36, 1.02, 6.65], [-5.51, 3.57, 6.65], [-4.88, 0.12, 7.06], [-6.99, 2.68, 7.06], [-8.05, 4.15, 7.56], [-8.57, 1.6, 7.56], [-7.14, 0.47, 8.34], [-9.48, 3.03, 8.34], [-5.48, 4.85, 8.79], [-6.39, 2.29, 8.79], [-8.76, 3.12, 10.07], [-7.86, 0.56, 10.06], [-7.12, 2.35, 10.45], [-4.75, 4.91, 10.45], [-5.67, 1.23, 11.16], [-6.2, 3.79, 11.16], [-9.5, 2.68, 11.87], [-7.12, 0.12, 11.87], [-7.85, 1.91, 12.22], [-8.77, 4.47, 12.22], [-6.4, 0.21, 13.57], [-5.48, 2.76, 13.57], [-4.75, 4.55, 13.92], [-7.12, 2.0, 13.92], [-8.04, 3.44, 14.63], [-8.58, 0.88, 14.63], [-7.12, 4.88, 15.34], [-9.5, 2.32, 15.34], [-5.48, 4.11, 15.69], [-6.4, 1.56, 15.69], [-8.77, 2.41, 17.04], [-7.85, 4.97, 17.04], [-7.12, 1.64, 17.39], [-4.75, 4.2, 17.39], [-5.67, 0.53, 18.07], [-6.2, 3.09, 18.07], [-9.49, 1.97, 18.8], [-7.12, 4.53, 18.81], [-7.85, 1.2, 19.18], [-8.77, 3.76, 19.17], [-6.4, 4.58, 20.46], [-5.47, 2.02, 20.47], [-4.77, 3.84, 20.92], [-7.11, 1.28, 20.92], [-8.04, 2.72, 21.65], [-8.56, 0.16, 21.67], [-7.03, 4.2, 22.26], [-9.58, 1.64, 22.19], [-5.54, 3.31, 22.58], [-6.35, 0.75, 22.59], [-1.61, 1.02, 6.65], [-0.77, 3.57, 6.65], [-0.13, 0.12, 7.06], [-2.24, 2.68, 7.06], [-3.3, 4.15, 7.56], [-3.82, 1.6, 7.56], [-2.39, 0.47, 8.34], [-4.73, 3.03, 8.34], [-0.73, 4.85, 8.79], [-1.64, 2.29, 8.79], [-4.01, 3.12, 10.07], [-3.11, 0.56, 10.06], [-2.37, 2.35, 10.45], [-0.0, 4.91, 10.45], [-0.92, 1.23, 11.16], [-1.45, 3.79, 11.16], [-4.75, 2.68, 11.87], [-2.37, 0.12, 11.87], [-3.1, 1.91, 12.22], [-4.02, 4.47, 12.22], [-1.65, 0.21, 13.57], [-0.73, 2.76, 13.57], [-0.0, 4.55, 13.92], [-2.37, 2.0, 13.92], [-3.29, 3.44, 14.63], [-3.83, 0.88, 14.63], [-2.37, 4.88, 15.34], [-4.75, 2.32, 15.34], [-0.73, 4.11, 15.69], [-1.65, 1.56, 15.69], [-4.02, 2.41, 17.04], [-3.1, 4.97, 17.04], [-2.37, 1.64, 17.39], [-0.0, 4.2, 17.39], [-0.92, 0.53, 18.07], [-1.45, 3.09, 18.07], [-4.75, 1.97, 18.81], [-2.38, 4.52, 18.8], [-3.1, 1.21, 19.18], [-4.02, 3.76, 19.18], [-1.64, 4.58, 20.44], [-0.73, 2.02, 20.45], [-14.23, 3.86, 20.91], [-2.4, 1.29, 20.9], [-3.31, 2.73, 21.68], [-3.83, 0.16, 21.67], [-2.28, 4.2, 22.17], [-4.86, 1.65, 22.29], [-0.79, 3.32, 22.55], [-1.63, 0.75, 22.57], [-11.11, 1.02, 6.65], [-10.26, 3.57, 6.65], [-9.63, 0.12, 7.06], [-11.74, 2.68, 7.06], [-12.8, 4.15, 7.56], [-13.32, 1.6, 7.56], [-11.89, 0.47, 8.34], [-14.23, 3.03, 8.34], [-10.23, 4.85, 8.79], [-11.14, 2.29, 8.79], [-13.51, 3.12, 10.07], [-12.61, 0.56, 10.06], [-11.87, 2.35, 10.45], [-9.5, 4.91, 10.45], [-10.42, 1.23, 11.16], [-10.95, 3.79, 11.16], [-14.25, 2.68, 11.87], [-11.87, 0.12, 11.87], [-12.6, 1.91, 12.22], [-13.52, 4.47, 12.22], [-11.15, 0.21, 13.57], [-10.23, 2.76, 13.57], [-9.5, 4.55, 13.92], [-11.87, 2.0, 13.92], [-12.79, 3.44, 14.63], [-13.33, 0.88, 14.63], [-11.87, 4.88, 15.34], [-14.25, 2.32, 15.34], [-10.23, 4.11, 15.69], [-11.15, 1.56, 15.69], [-13.52, 2.41, 17.04], [-12.6, 4.97, 17.04], [-11.87, 1.64, 17.39], [-9.5, 4.2, 17.39], [-10.42, 0.53, 18.07], [-10.96, 3.09, 18.07], [-0.0, 1.97, 18.8], [-11.87, 4.53, 18.81], [-12.6, 1.2, 19.19], [-13.51, 3.76, 19.18], [-11.15, 4.58, 20.47], [-10.23, 2.02, 20.45], [-9.48, 3.85, 20.9], [-11.88, 1.29, 20.92], [-12.8, 2.72, 21.7], [-13.31, 0.17, 21.7], [-11.74, 4.19, 22.25], [-0.14, 1.65, 22.2], [-10.23, 3.3, 22.56], [-11.07, 0.76, 22.58], [-9.67, 1.94, 50.95], [-9.68, 4.38, 50.93], [-11.46, 3.16, 49.32], [-11.45, 0.6, 48.24], [-9.67, 3.15, 47.29], [-9.67, 0.6, 46.21], [-11.46, 4.49, 44.59], [-11.45, 1.81, 44.58], [-9.68, 3.1, 41.27], [-9.67, 0.45, 41.25], [-11.45, 4.33, 39.65], [-11.45, 1.77, 38.57], [-9.67, 4.33, 37.61], [-9.67, 1.77, 36.54], [-11.46, 0.55, 34.91], [-11.45, 2.98, 34.91], [-9.68, 4.27, 31.6], [-9.67, 1.62, 31.58], [-11.45, 0.38, 29.98], [-11.39, 2.96, 28.92], [-9.68, 0.4, 27.91], [-9.64, 2.98, 26.82], [-11.46, 1.67, 25.46], [-11.62, 4.01, 25.11], [-13.24, 1.94, 50.95], [-13.24, 4.38, 50.93], [-0.77, 3.16, 49.32], [-0.77, 0.6, 48.24], [-13.24, 3.15, 47.29], [-13.23, 0.6, 46.21], [-0.77, 4.49, 44.59], [-0.77, 1.81, 44.58], [-13.24, 3.1, 41.27], [-13.23, 0.45, 41.25], [-0.77, 4.33, 39.65], [-0.77, 1.77, 38.57], [-13.24, 4.33, 37.61], [-13.23, 1.77, 36.54], [-0.77, 0.55, 34.91], [-0.77, 2.98, 34.91], [-13.24, 4.27, 31.6], [-13.23, 1.62, 31.58], [-0.77, 0.38, 29.98], [-0.81, 2.94, 28.94], [-13.23, 0.39, 27.98], [-13.24, 2.96, 27.0], [-0.64, 1.85, 25.22], [-0.79, 4.21, 25.47], [-2.55, 1.94, 50.95], [-2.55, 4.38, 50.93], [-4.33, 3.16, 49.32], [-4.33, 0.6, 48.24], [-2.55, 3.15, 47.29], [-2.55, 0.6, 46.21], [-4.33, 4.49, 44.59], [-4.33, 1.81, 44.58], [-2.55, 3.1, 41.27], [-2.55, 0.45, 41.25], [-4.33, 4.33, 39.65], [-4.33, 1.77, 38.57], [-2.55, 4.33, 37.61], [-2.55, 1.77, 36.54], [-4.33, 0.55, 34.91], [-4.33, 2.98, 34.91], [-2.55, 4.27, 31.6], [-2.55, 1.62, 31.58], [-4.33, 0.38, 29.98], [-4.37, 2.93, 28.86], [-2.55, 0.37, 27.95], [-2.58, 2.91, 26.88], [-4.29, 1.64, 25.13], [-4.26, 4.19, 25.26], [-6.11, 1.94, 50.95], [-6.11, 4.38, 50.93], [-7.89, 3.16, 49.32], [-7.89, 0.6, 48.24], [-6.11, 3.15, 47.29], [-6.11, 0.6, 46.21], [-7.9, 4.49, 44.59], [-7.89, 1.81, 44.58], [-6.11, 3.1, 41.27], [-6.11, 0.45, 41.25], [-7.89, 4.33, 39.65], [-7.89, 1.77, 38.57], [-6.11, 4.33, 37.61], [-6.11, 1.77, 36.54], [-7.9, 0.55, 34.91], [-7.89, 2.98, 34.91], [-6.11, 4.27, 31.6], [-6.11, 1.62, 31.58], [-7.89, 0.38, 29.98], [-7.87, 2.94, 28.84], [-6.11, 0.38, 27.9], [-6.11, 2.93, 26.74], [-7.95, 1.68, 25.19], [-7.89, 4.22, 25.11]], "relaxed_positions_A": [[-6.36, 1.02, 6.65], [-5.51, 3.57, 6.65], [-4.88, 0.12, 7.06], [-6.99, 2.68, 7.06], [-8.05, 4.15, 7.56], [-8.57, 1.6, 7.56], [-7.14, 0.47, 8.34], [-9.48, 3.03, 8.34], [-5.48, 4.85, 8.79], [-6.39, 2.29, 8.79], [-8.76, 3.12, 10.07], [-7.86, 0.56, 10.06], [-7.12, 2.35, 10.45], [-4.75, 4.91, 10.45], [-5.67, 1.23, 11.16], [-6.2, 3.79, 11.16], [-9.5, 2.68, 11.87], [-7.12, 0.12, 11.87], [-7.85, 1.91, 12.22], [-8.77, 4.47, 12.22], [-6.4, 0.21, 13.57], [-5.48, 2.76, 13.57], [-4.75, 4.55, 13.92], [-7.12, 2.0, 13.92], [-8.04, 3.44, 14.63], [-8.58, 0.88, 14.63], [-7.12, 4.88, 15.34], [-9.5, 2.32, 15.34], [-5.48, 4.11, 15.69], [-6.4, 1.56, 15.69], [-8.77, 2.41, 17.04], [-7.85, 4.97, 17.04], [-7.12, 1.64, 17.39], [-4.75, 4.2, 17.39], [-5.67, 0.53, 18.09], [-6.2, 3.08, 18.09], [-9.5, 1.96, 18.8], [-7.12, 4.52, 18.8], [-7.86, 1.2, 19.19], [-8.77, 3.76, 19.19], [-6.4, 4.58, 20.47], [-5.47, 2.02, 20.47], [-4.76, 3.84, 20.91], [-7.12, 1.28, 20.91], [-8.05, 2.71, 21.67], [-8.57, 0.16, 21.68], [-7.02, 4.2, 22.23], [-9.6, 1.64, 22.18], [-5.52, 3.31, 22.59], [-6.36, 0.75, 22.61], [-1.61, 1.02, 6.65], [-0.77, 3.57, 6.65], [-0.13, 0.12, 7.06], [-2.24, 2.68, 7.06], [-3.3, 4.15, 7.56], [-3.82, 1.6, 7.56], [-2.39, 0.47, 8.34], [-4.73, 3.03, 8.34], [-0.73, 4.85, 8.79], [-1.64, 2.29, 8.79], [-4.01, 3.12, 10.07], [-3.11, 0.56, 10.06], [-2.37, 2.35, 10.45], [-0.0, 4.91, 10.45], [-0.92, 1.23, 11.16], [-1.45, 3.79, 11.16], [-4.75, 2.68, 11.87], [-2.37, 0.12, 11.87], [-3.1, 1.91, 12.22], [-4.02, 4.47, 12.22], [-1.65, 0.21, 13.57], [-0.73, 2.76, 13.57], [0.0, 4.55, 13.92], [-2.37, 2.0, 13.92], [-3.29, 3.44, 14.63], [-3.83, 0.88, 14.63], [-2.37, 4.88, 15.34], [-4.75, 2.32, 15.34], [-0.73, 4.11, 15.69], [-1.65, 1.56, 15.69], [-4.02, 2.41, 17.04], [-3.1, 4.97, 17.04], [-2.37, 1.64, 17.39], [0.0, 4.2, 17.39], [-0.92, 0.53, 18.08], [-1.45, 3.08, 18.09], [-4.75, 1.97, 18.8], [-2.38, 4.52, 18.8], [-3.11, 1.2, 19.19], [-4.02, 3.75, 19.19], [-1.64, 4.58, 20.46], [-0.73, 2.01, 20.47], [-14.23, 3.84, 20.91], [-2.4, 1.28, 20.91], [-3.31, 2.72, 21.68], [-3.83, 0.16, 21.68], [-2.26, 4.2, 22.17], [-4.87, 1.64, 22.24], [-0.78, 3.31, 22.57], [-1.62, 0.74, 22.58], [-11.11, 1.02, 6.65], [-10.26, 3.57, 6.65], [-9.63, 0.12, 7.06], [-11.74, 2.68, 7.06], [-12.8, 4.15, 7.56], [-13.32, 1.6, 7.56], [-11.89, 0.47, 8.34], [-14.23, 3.03, 8.34], [-10.23, 4.85, 8.79], [-11.14, 2.29, 8.79], [-13.51, 3.12, 10.07], [-12.61, 0.56, 10.06], [-11.87, 2.35, 10.45], [-9.5, 4.91, 10.45], [-10.42, 1.23, 11.16], [-10.95, 3.79, 11.16], [-14.25, 2.68, 11.87], [-11.87, 0.12, 11.87], [-12.6, 1.91, 12.22], [-13.52, 4.47, 12.22], [-11.15, 0.21, 13.57], [-10.23, 2.76, 13.57], [-9.5, 4.55, 13.92], [-11.87, 2.0, 13.92], [-12.79, 3.44, 14.63], [-13.33, 0.88, 14.63], [-11.87, 4.88, 15.34], [-14.25, 2.32, 15.34], [-10.23, 4.11, 15.69], [-11.15, 1.56, 15.69], [-13.52, 2.41, 17.04], [-12.6, 4.97, 17.04], [-11.87, 1.64, 17.39], [-9.5, 4.2, 17.39], [-10.42, 0.52, 18.09], [-10.95, 3.08, 18.09], [-0.0, 1.96, 18.8], [-11.87, 4.52, 18.8], [-12.61, 1.2, 19.19], [-13.51, 3.75, 19.19], [-11.15, 4.57, 20.47], [-10.23, 2.02, 20.46], [-9.48, 3.84, 20.9], [-11.88, 1.28, 20.91], [-12.8, 2.71, 21.7], [-13.32, 0.16, 21.7], [-11.74, 4.19, 22.22], [-0.13, 1.63, 22.2], [-10.25, 3.3, 22.58], [-11.09, 0.75, 22.59], [-9.67, 1.95, 51.08], [-9.67, 4.39, 51.07], [-11.45, 3.17, 49.45], [-11.45, 0.61, 48.37], [-9.67, 3.17, 47.42], [-9.67, 0.61, 46.35], [-11.46, 4.51, 44.72], [-11.45, 1.82, 44.71], [-9.67, 3.11, 41.4], [-9.67, 0.46, 41.39], [-11.45, 4.34, 39.78], [-11.45, 1.78, 38.7], [-9.67, 4.34, 37.74], [-9.67, 1.78, 36.68], [-11.46, 0.56, 35.05], [-11.45, 2.99, 35.04], [-9.67, 4.29, 31.73], [-9.67, 1.64, 31.72], [-11.45, 0.4, 30.11], [-11.43, 2.96, 29.06], [-9.67, 0.4, 28.07], [-9.69, 2.97, 27.01], [-11.47, 1.71, 25.52], [-11.51, 4.11, 25.29], [-13.23, 1.95, 51.08], [-13.24, 4.39, 51.07], [-0.77, 3.17, 49.45], [-0.77, 0.61, 48.37], [-13.23, 3.17, 47.42], [-13.23, 0.61, 46.35], [-0.77, 4.51, 44.72], [-0.76, 1.82, 44.71], [-13.24, 3.11, 41.4], [-13.23, 0.46, 41.39], [-0.77, 4.34, 39.78], [-0.77, 1.78, 38.7], [-13.23, 4.34, 37.74], [-13.23, 1.78, 36.68], [-0.77, 0.56, 35.05], [-0.76, 2.99, 35.04], [-13.24, 4.29, 31.73], [-13.23, 1.64, 31.72], [-0.77, 0.4, 30.11], [-0.78, 2.95, 29.07], [-13.23, 0.4, 28.1], [-13.24, 2.97, 27.07], [-0.71, 1.8, 25.36], [-0.77, 4.21, 25.51], [-2.55, 1.95, 51.08], [-2.55, 4.39, 51.07], [-4.33, 3.17, 49.45], [-4.33, 0.61, 48.37], [-2.55, 3.17, 47.42], [-2.55, 0.61, 46.35], [-4.33, 4.51, 44.72], [-4.33, 1.82, 44.71], [-2.55, 3.11, 41.4], [-2.55, 0.46, 41.39], [-4.33, 4.34, 39.78], [-4.33, 1.78, 38.7], [-2.55, 4.34, 37.74], [-2.55, 1.78, 36.68], [-4.33, 0.56, 35.05], [-4.33, 2.99, 35.04], [-2.55, 4.29, 31.73], [-2.55, 1.64, 31.72], [-4.33, 0.4, 30.11], [-4.34, 2.95, 29.03], [-2.55, 0.39, 28.08], [-2.53, 2.94, 27.03], [-4.33, 1.79, 25.22], [-4.28, 4.19, 25.45], [-6.11, 1.95, 51.08], [-6.11, 4.39, 51.07], [-7.89, 3.17, 49.45], [-7.89, 0.61, 48.37], [-6.11, 3.17, 47.42], [-6.11, 0.61, 46.35], [-7.89, 4.51, 44.72], [-7.89, 1.82, 44.71], [-6.11, 3.11, 41.4], [-6.11, 0.46, 41.39], [-7.89, 4.34, 39.78], [-7.89, 1.78, 38.7], [-6.11, 4.34, 37.74], [-6.11, 1.78, 36.68], [-7.89, 0.56, 35.05], [-7.89, 2.99, 35.04], [-6.11, 4.29, 31.73], [-6.11, 1.64, 31.72], [-7.89, 0.4, 30.11], [-7.88, 2.96, 29.02], [-6.11, 0.39, 28.05], [-6.11, 2.94, 26.98], [-7.94, 1.69, 25.43], [-7.85, 4.09, 25.18]], "largest_force_eV_per_A": 0.094}, "notes_on_the_results": {"warnings": ["In the slab of HfSe₃, the elements' potentials have shifted from the bulk's by amounts that differ by 0.36 eV, and their mean places its edges."]}, "run_times": ["structure search with the learned potential PET-MAD and D3 (246 atoms): 449 s on 16 vCPUs (Intel Xeon).", "r²SCAN+rVV10 potentials and edges of a bulk crystal in our DFT code, 2 runs (8 to 10 atoms): 6 to 8 s each on 16 vCPUs (AMD EPYC).", "HSE06 band edges of a bulk crystal in our DFT code, 2 runs (8 to 10 atoms): 15 to 20 s each on 16 vCPUs (AMD EPYC, Intel Xeon).", "r²SCAN+rVV10 relaxation of a slab in our DFT code, 3 runs (96 to 246 atoms): 107 to 3,366 s each on 16 vCPUs (AMD EPYC).", "r²SCAN+rVV10 single point of a slab in our DFT code, 3 runs (96 to 246 atoms): 108 to 437 s each on 16 vCPUs (AMD EPYC)."]}